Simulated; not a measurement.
{"formula": "Bi2CrO6", "space_group": "Aea2", "property": "elastic stiffness", "method": {"name": "r²SCAN, from the stresses under small strains with the atoms relaxed, at 0 K", "program": "dft", "known_error": "In our tests of r²SCAN on semiconductors and insulators without moments, the bulk modulus was typically 6% from the measured one (167 crystals), and the shear modulus 4%, mostly too high (57)."}, "notes": ["The values leave out spin–orbit coupling.", "The remaining notes are on the crystal's structure and ground state.", "The gap in r²SCAN is typically 20 to 30% too narrow, by our tests."], "caution": "Some of these results are doubtful; see the notes after them.", "values": {"bulk_modulus_GPa": null, "shear_modulus_GPa": null, "young_modulus_GPa": null, "poisson_ratio": null, "elastically_stable": null, "elastic_constants_GPa": null, "density_g_per_cm3": 7.55}, "structure": {"cell": {"a": 5.766, "b": 15.079, "c": 5.73}, "sites": [["Bi", "8b", 0.0161, 0.1693, 0], ["Cr", "4a", 0, 0, 0.5092], ["O", "8b", 0.1426, 0.0769, 0.6622], ["O", "8b", 0.1708, 0.4399, 0.8475], ["O", "8b", 0.2296, 0.248, 0.2776]], "relaxed_in": "r²SCAN", "starting_structure": "a guess, made by putting other elements into another crystal's structure, and relaxing or resizing it with learned potentials"}, "ground_state": {"method": "r²SCAN", "program": "dft", "energy_above_hull_meV_per_atom": 24, "magnetic_order": "none"}, "notes_on_the_results": {"notes": ["A strain of about 1% moves atoms by up to 0.19 Å, too far for the stresses to be taken as linear in it, so there are no reliable elastic constants. The crystal is very soft along that motion, or unstable. Atoms of the site Bi move furthest, one of them roughly along [101], under the strain ε₃ = −1%, ε₆ = +1.5% (x along a and y in the plane of a and b).", "A linear fit to the stresses all the same gives, in GPa, C₁₁ = 50.0, C₁₂ = 15.2, C₁₃ = −14.9, C₂₂ = 123, C₂₃ = 32.5, C₃₃ = 115, C₄₄ = 36.6, C₅₅ = 25.4, C₆₆ = 31.5 (atoms relaxed under strains of about 1%, x along a and y in the plane of a and b). Hill's mean of those gives a bulk modulus of 33.6 GPa and a shear modulus of 33.7 GPa. These numbers may be far off, and don't count as results."]}, "run_times": {"this_property": ["r²SCAN relaxation in a fixed cell for the elastic constants, 6 runs (18 atoms, 72 k-points): from 23 s to 39 s (both of those: 8 steps) on 16 vCPUs (AMD EPYC), summing to 3.2 min."]}}